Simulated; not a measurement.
{"material": "P2₁/c MoO₂(10-1) on P-4m2 AlGaAs₂(100) [zincblende (110)]", "family": "metals on semiconductors and insulators", "design": {"substrate": "AlGaAs2", "film": "MoO2", "fit": 1}, "method": "One abrupt interface between two stoichiometric slabs in vacuum, at 0 K, with the film strained to the substrate. Indices are on the axes of each space group's standard setting. Each crystal was relaxed beforehand in r²SCAN+rVV10 in VASP. The learned potential PET-MAD ranked its faces and endings, and with D3 chose the arrangement, and but for magnetic metals and some other magnets set the film's thinning and inner displacements and each slab's far face, which DFT holds as they are. r²SCAN+rVV10 in our DFT code (PAW, 480 eV, dipole correction) relaxed up to 6 Å on each side of the interface, and the same atoms of each slab alone, for up to three pairs of endings. The values are those of the pair with the highest work of separation less the cost of its two cuts, which is the potential's less what the bare slabs gain in DFT. Band edges are those of the unstrained bulk crystals in HSE06, plus any spin–orbit shift from r²SCAN in VASP, lined up by the atoms' potentials in each slab's middle, and followed to the interface along any field there.", "check_against_measurements": {"summary": "The barriers were compared with published measurements on 249 pairs, whatever face was measured and with a pair's two barriers related by its measured gap, and were 0.45 eV off for electrons and 0.53 for holes (root mean square), with the largest misses on wide gaps. Their differences between two substrates under one metal beat predicting none, though for electrons only narrowly without the gaps of over 5 eV, but those between two metals on one substrate didn't: they were 0.44 eV off against 0.38, though 70% of those measured at 0.2 eV or more had the right sign. The works were compared with those of 62 pairs, mostly from liquid drops on ceramics or glass and then raised by 28% (the median by which the solid metals' calculated surface energies exceed their liquids' measured surface tensions), and were 0.76 J/m² too high on average, most of all on nitrides, SiC and diamond, and their differences were worse than predicting none (1.04 against 0.54 J/m²). The dipole is unchecked. Where two metals' barriers were calculated to differ by 0.65 eV or more, the measured difference was typically a third of that, so a ranking of metals is the calculation's, and may not hold in real contacts. The 25 electron barriers that were calculated at 0.6 eV or less, with 1.5 eV or more for holes, were 0.5 eV too low on average. About a fifth of the library was added after this comparison: most of its magnets, ordered alloys and semimetals, every crystal of over 24 atoms, and those with Pr, Nd or a noble gas. Eleven electron barriers with those metals, seven of them Cr's, were then 0.77 eV off, or 0.43 without Cr on BN, which was 2.2 eV too low. Three more were stopped unfinished.", "properties": {"electron barrier": {"bar": "missed, with an error in a change of substrate of 0.63 eV, against a bar of 0.40 and 1.31 for predicting no change", "least_change_taken_as_resolved": "0.65 eV"}, "hole barrier": {"bar": "missed, with an error in a change of substrate of 0.80 eV, against a bar of 0.40 and 1.71 for predicting no change", "least_change_taken_as_resolved": "0.8 eV"}}, "failed": {"a barrier's change between two metals on one substrate": "an error of 0.44 eV, against a bar of 0.40 and 0.38 for predicting no change", "work of separation": "an error in a change of 1.04 J/m², against a bar of 0.45 and 0.54 for predicting no change"}}, "known_limit": "Against measurements of liquid metals on crystals with a gap, this method's works of separation did worse than predicting no change. They are those of ideal, clean faces, and can be many times the measured ones, above all on diamond, SiC and nitrides.", "warnings": ["Under this face, AlGaAs₂'s ordered cell has planes with unlike shares of Ga and Al, where a random alloy's are alike. So its bare levels and the values belong to this ordering and ending, and needn't be the alloy's.", "MoO₂ is taken to have no magnetic order, and so has no spin here, whether or not r²SCAN would give it a moment.", "AlGaAs₂ is a small ordered cell, which stands for a crystal whose mixed atoms are usually disordered. Its gap and band edges may differ from a random one's by a few tenths of an eV.", "Nothing tests how far the two crystals would react in time, or whether this interface could be grown. Other faces, endings or oxygen contents can give very different values."], "caution": "Some of these results are doubtful; see the notes after them.", "substrate": {"formula": "AlGaAs2", "space_group": "P-4m2", "lattice_lengths_A": [3.996, 3.996, 5.672], "face": "(100)", "cells_in_the_ending": 1, "outer_planes_before_relaxing": "AlAs, GaAs at 2.0 Å", "on_the_relaxed_bare_face": "each element's outermost atom lies at a depth of 0.0 Å for As, 0.7 Å for Al and 2.1 Å for Ga", "hse06_gap_eV": 1.75, "r2scan_rvv10_gap_without_spin_orbit_coupling_eV": 1.46, "spin_orbit_coupling_included": true, "bare_ionisation_energy_eV": 5.4, "bare_electron_affinity_eV": 3.65}, "film": {"formula": "MoO2", "space_group": "P2_1/c", "lattice_lengths_A": [5.534, 4.865, 5.636], "face": "(10-1)", "cells_in_the_ending": 1, "outer_planes_before_relaxing": "O₂, Mo₂ at 1.1 Å, O₂ at 2.2 Å, O₂ at 2.5 Å (the cut goes through a plane of O₃, and leaves it partly filled, with O₂)", "on_the_relaxed_bare_face": "each element's outermost atom lies at a depth of 0.0 Å for O and 1.2 Å for Mo", "note": "The lattice lengths are the unstrained crystal's, and the bare levels the strained film's.", "bare_work_function_eV": 4.78}, "fit": "4 cells of MoO₂(10-1) on 5 of AlGaAs₂(100), with [101] along [001], in 113.3 Å² and 240 atoms; the film is strained by +2.7% and +1.8% in the plane and −3.1% along its normal", "values": {"electron_barrier_eV": 1.32, "hole_barrier_eV": 0.43, "work_of_separation_J_per_m2": 1.03, "shortest_distance_across_A": 1.76, "interface_dipole_eV": -0.19}, "standard_errors": {}, "definitions": {"electron_barrier_eV": "The substrate's conduction edge less the Fermi level.", "hole_barrier_eV": "The Fermi level less the substrate's valence edge.", "work_of_separation_J_per_m2": "The energy to part the interface into two relaxed slabs, with the film still strained.", "shortest_distance_across_A": "The shortest distance between an atom of the substrate and one of the film.", "interface_dipole_eV": "How far joining raises the film's levels against the substrate's, from where a common vacuum level puts them."}, "search": ["the learned potential PET-MAD, with D3's dispersion, relaxed 32 placings of 2 pairs of endings, and has a work of separation of 0.74 J/m² for this one", "AlGaAs₂ ends, before relaxing and in one cell of its face, in AlAs, GaAs at 2.0 Å", "MoO₂ ends, before relaxing and in one cell of its face, in O₂, Mo₂ at 1.1 Å, O₂ at 2.2 Å, O₂ at 2.5 Å (the cut goes through a plane of O₃, and leaves it partly filled, with O₂)", "AlGaAs₂'s indices are on its ordered cell's axes, and its (100) is the (110) face of its parent zincblende"], "other_endings": ["in the same DFT with AlGaAs₂ ending in GaAs, AlAs at 2.0 Å, which ranks 0.42 J/m² behind: electron barrier 1.19 eV, hole barrier 0.56 eV, dipole −0.17 eV and work of separation 0.61 J/m², with a bare ionisation energy of 5.51 eV for AlGaAs₂ and O–Ga nearest across (its joined cell's furthest atom, of O, moved 1.56 Å; less sure, for a rearranged joined cell)"], "bonding": "shortest distance across 1.76 Å (O–Al, the film's atom first); contacts within 1.17 times their covalent radii and 0.7 Å of both atoms' shortest: O–Al 3.5 per nm² at 1.76–1.83 Å, Mo–As 4.4 per nm² at 2.61–2.94 Å", "structure": {"cell_A": [[0.0, 5.672, 0.0], [-19.98, 0.0, 0.0], [0.0, 0.0, 50.4]], "symbols": "Ga As Al As Ga As Al As Ga As Al As Ga As Al As Ga As Al As Ga As Al As Ga As Al As Ga As Al As Ga As Al As Ga As Al As Ga As Al As Ga As Al As Ga As Al As Ga As Al As Ga As Al As Ga As Al As Ga As Al As Ga As Al As Ga As Al As Ga As Al As Ga As Al As Ga As Al As Ga As Al As Ga As Al As Ga As Al As Ga As Al As Ga As Al As Ga As Al As Ga As Al As Ga As Al As O O Mo Mo O O O O Mo Mo O O O O Mo Mo O O O O Mo Mo O O O O Mo Mo O O O O Mo Mo O O O O Mo Mo O O O O Mo Mo O O O O Mo Mo O O O O Mo Mo O O O O Mo Mo O O O O Mo Mo O O O O Mo Mo O O O O Mo Mo O O O O Mo Mo O O O O Mo Mo O O O O Mo Mo O O O O Mo Mo O O O O Mo Mo O O O O Mo Mo O O", "substrate_atoms": 120, "positions_from_the_learned_potential_A": [[-15.99, 5.25, 8.17], [-13.99, 4.08, 7.48], [-13.99, 2.85, 9.61], [-15.99, 1.43, 9.73], [-15.98, 5.65, 11.73], [-13.98, 4.22, 11.68], [-13.99, 2.84, 13.71], [-15.98, 1.42, 13.71], [-15.98, 0.0, 15.7], [-13.99, 4.25, 15.7], [-13.99, 2.84, 17.7], [-15.98, 1.42, 17.7], [-15.98, 0.0, 19.7], [-13.99, 4.25, 19.7], [-13.99, 2.84, 21.7], [-15.98, 1.42, 21.7], [-15.98, 0.0, 23.7], [-13.99, 4.25, 23.7], [-13.96, 2.83, 25.71], [-15.97, 1.41, 25.67], [-16.0, 5.55, 27.58], [-14.04, 4.19, 27.76], [-14.37, 2.75, 29.73], [-16.31, 1.33, 29.45], [-11.99, 5.25, 8.17], [-9.99, 4.08, 7.48], [-9.99, 2.85, 9.61], [-11.99, 1.43, 9.73], [-11.98, 5.65, 11.73], [-9.99, 4.22, 11.68], [-9.99, 2.84, 13.71], [-11.99, 1.42, 13.71], [-11.99, 0.0, 15.7], [-9.99, 4.25, 15.7], [-9.99, 2.84, 17.7], [-11.99, 1.42, 17.7], [-11.99, 0.0, 19.7], [-9.99, 4.25, 19.7], [-9.99, 2.84, 21.7], [-11.99, 1.42, 21.7], [-11.99, 0.0, 23.7], [-9.99, 4.25, 23.7], [-9.99, 2.86, 25.76], [-11.99, 1.4, 25.74], [-12.06, 5.65, 27.8], [-10.0, 4.29, 27.78], [-10.05, 2.71, 29.66], [-12.27, 1.47, 29.73], [-7.99, 5.25, 8.17], [-6.0, 4.08, 7.48], [-5.99, 2.85, 9.61], [-7.99, 1.43, 9.73], [-7.99, 5.65, 11.73], [-5.99, 4.22, 11.68], [-5.99, 2.84, 13.71], [-7.99, 1.42, 13.71], [-7.99, 0.0, 15.7], [-5.99, 4.25, 15.7], [-5.99, 2.84, 17.7], [-7.99, 1.42, 17.7], [-7.99, 0.0, 19.7], [-5.99, 4.25, 19.7], [-5.99, 2.84, 21.7], [-7.99, 1.42, 21.7], [-7.99, 0.0, 23.7], [-5.99, 4.25, 23.7], [-5.99, 2.86, 25.73], [-7.99, 1.42, 25.76], [-7.95, 0.03, 27.85], [-5.9, 4.34, 27.71], [-5.78, 2.73, 29.52], [-7.92, 1.46, 29.82], [-4.0, 5.25, 8.17], [-2.0, 4.08, 7.48], [-2.0, 2.85, 9.61], [-4.0, 1.43, 9.73], [-3.99, 5.65, 11.73], [-2.0, 4.22, 11.68], [-2.0, 2.84, 13.71], [-4.0, 1.42, 13.71], [-4.0, 0.0, 15.7], [-2.0, 4.25, 15.7], [-2.0, 2.84, 17.7], [-4.0, 1.42, 17.7], [-4.0, 0.0, 19.7], [-2.0, 4.25, 19.7], [-2.0, 2.84, 21.7], [-4.0, 1.42, 21.7], [-4.0, 0.0, 23.7], [-2.0, 4.25, 23.7], [-2.06, 2.82, 25.64], [-4.01, 1.4, 25.72], [-3.87, 0.06, 27.82], [-1.95, 4.24, 27.59], [-1.64, 2.74, 29.43], [-3.67, 1.5, 29.76], [-0.0, 5.25, 8.17], [-17.98, 4.08, 7.48], [-17.98, 2.85, 9.61], [-0.0, 1.43, 9.73], [-19.98, 5.65, 11.73], [-17.98, 4.22, 11.68], [-17.98, 2.84, 13.71], [0.0, 1.42, 13.71], [0.0, 0.0, 15.7], [-17.98, 4.25, 15.7], [-17.98, 2.84, 17.7], [0.0, 1.42, 17.7], [0.0, 0.0, 19.7], [-17.98, 4.25, 19.7], [-17.98, 2.84, 21.7], [0.0, 1.42, 21.7], [0.0, 0.0, 23.7], [-17.98, 4.25, 23.7], [-17.98, 2.76, 25.58], [-0.03, 1.46, 25.62], [-0.06, 5.67, 27.54], [-18.06, 4.3, 27.43], [-18.24, 2.55, 28.98], [-19.86, 1.03, 29.71], [-1.41, 0.31, 42.92], [-1.97, 3.04, 42.58], [-1.39, 4.61, 41.62], [-1.46, 1.56, 41.46], [-0.31, 3.07, 40.73], [-0.27, 0.19, 40.55], [-2.82, 4.51, 40.4], [-2.9, 1.56, 40.26], [-18.87, 3.2, 39.28], [-3.83, 0.03, 39.15], [-19.8, 1.65, 38.29], [-19.92, 4.39, 38.13], [-2.41, 3.04, 38.05], [-2.31, 0.11, 37.88], [-1.32, 1.74, 36.98], [-1.42, 4.23, 36.81], [-0.4, 0.18, 35.87], [-0.31, 2.93, 35.71], [-2.82, 1.58, 35.7], [-2.94, 4.32, 35.52], [-18.9, 0.3, 34.5], [-3.88, 2.74, 34.52], [-19.77, 4.4, 33.43], [-19.97, 1.47, 33.26], [-2.52, 0.09, 33.31], [-2.49, 2.82, 33.08], [-1.39, 4.37, 32.47], [-1.57, 1.22, 31.94], [-1.01, 3.04, 31.11], [-1.9, 5.26, 30.94], [-6.4, 0.31, 42.92], [-6.97, 3.04, 42.58], [-6.39, 4.61, 41.62], [-6.46, 1.56, 41.46], [-5.31, 3.07, 40.73], [-5.27, 0.19, 40.55], [-7.82, 4.51, 40.4], [-7.9, 1.56, 40.26], [-3.88, 3.2, 39.28], [-8.82, 0.03, 39.15], [-4.81, 1.65, 38.29], [-4.94, 4.39, 38.13], [-7.4, 3.04, 38.05], [-7.31, 0.11, 37.88], [-6.32, 1.74, 36.98], [-6.41, 4.23, 36.81], [-5.43, 0.18, 35.95], [-5.33, 2.94, 35.77], [-7.77, 1.59, 35.68], [-7.92, 4.32, 35.52], [-3.94, 0.29, 34.68], [-8.85, 2.76, 34.53], [-4.88, 4.42, 33.65], [-5.04, 1.47, 33.43], [-7.56, 0.08, 33.3], [-7.51, 2.92, 33.04], [-6.3, 4.45, 32.48], [-6.5, 1.26, 32.13], [-5.72, 3.02, 31.27], [-5.74, 5.49, 31.04], [-11.4, 0.31, 42.92], [-11.96, 3.04, 42.58], [-11.38, 4.61, 41.62], [-11.45, 1.56, 41.46], [-10.3, 3.07, 40.73], [-10.26, 0.19, 40.55], [-12.81, 4.51, 40.4], [-12.89, 1.56, 40.26], [-8.88, 3.2, 39.28], [-13.82, 0.03, 39.15], [-9.81, 1.65, 38.29], [-9.93, 4.39, 38.13], [-12.4, 3.04, 38.05], [-12.3, 0.11, 37.88], [-11.31, 1.74, 36.98], [-11.41, 4.23, 36.81], [-10.41, 0.19, 35.99], [-10.29, 2.94, 35.8], [-12.73, 1.59, 35.65], [-12.88, 4.32, 35.51], [-8.93, 0.28, 34.71], [-13.81, 2.76, 34.51], [-9.9, 4.43, 33.74], [-9.99, 1.47, 33.5], [-12.5, 0.08, 33.26], [-12.44, 2.9, 32.97], [-11.2, 4.45, 32.45], [-11.37, 1.24, 32.14], [-10.39, 2.99, 31.37], [-10.35, 5.5, 31.17], [-16.39, 0.31, 42.92], [-16.96, 3.04, 42.58], [-16.38, 4.61, 41.62], [-16.45, 1.56, 41.46], [-15.3, 3.07, 40.73], [-15.26, 0.19, 40.55], [-17.81, 4.51, 40.4], [-17.89, 1.56, 40.26], [-13.87, 3.2, 39.28], [-18.81, 0.03, 39.15], [-14.8, 1.65, 38.29], [-14.93, 4.39, 38.13], [-17.39, 3.04, 38.05], [-17.3, 0.11, 37.88], [-16.31, 1.74, 36.98], [-16.4, 4.23, 36.81], [-15.38, 0.19, 35.98], [-15.26, 2.93, 35.8], [-17.76, 1.58, 35.56], [-17.87, 4.31, 35.39], [-13.88, 0.28, 34.69], [-18.83, 2.75, 34.37], [-14.87, 4.42, 33.77], [-14.93, 1.46, 33.48], [-17.43, 0.08, 33.09], [-17.35, 2.86, 32.8], [-16.05, 4.44, 32.38], [-16.2, 1.24, 32.05], [-15.13, 3.0, 31.34], [-14.98, 5.48, 31.29]], "relaxed_positions_A": [[-15.99, 5.25, 8.17], [-13.99, 4.08, 7.48], [-13.99, 2.85, 9.61], [-15.99, 1.43, 9.73], [-15.98, 5.65, 11.73], [-13.98, 4.22, 11.68], [-13.99, 2.84, 13.71], [-15.98, 1.42, 13.71], [-15.98, 0.0, 15.7], [-13.99, 4.25, 15.7], [-13.99, 2.84, 17.7], [-15.98, 1.42, 17.7], [-15.98, 0.0, 19.7], [-13.99, 4.25, 19.7], [-13.99, 2.84, 21.7], [-15.98, 1.42, 21.7], [-15.98, 0.0, 23.7], [-13.99, 4.25, 23.7], [-13.95, 2.82, 25.71], [-15.96, 1.41, 25.66], [-15.98, 5.53, 27.54], [-14.02, 4.17, 27.77], [-14.37, 2.73, 29.76], [-16.28, 1.3, 29.43], [-11.99, 5.25, 8.17], [-9.99, 4.08, 7.48], [-9.99, 2.85, 9.61], [-11.99, 1.43, 9.73], [-11.98, 5.65, 11.73], [-9.99, 4.22, 11.68], [-9.99, 2.84, 13.71], [-11.99, 1.42, 13.71], [-11.99, 0.0, 15.7], [-9.99, 4.25, 15.7], [-9.99, 2.84, 17.7], [-11.99, 1.42, 17.7], [-11.99, 0.0, 19.7], [-9.99, 4.25, 19.7], [-9.99, 2.84, 21.7], [-11.99, 1.42, 21.7], [-11.99, 0.0, 23.7], [-9.99, 4.25, 23.7], [-9.98, 2.85, 25.76], [-11.97, 1.38, 25.75], [-12.05, 5.63, 27.79], [-9.99, 4.27, 27.8], [-10.05, 2.69, 29.68], [-12.26, 1.47, 29.7], [-7.99, 5.25, 8.17], [-6.0, 4.08, 7.48], [-5.99, 2.85, 9.61], [-7.99, 1.43, 9.73], [-7.99, 5.65, 11.73], [-5.99, 4.22, 11.68], [-5.99, 2.84, 13.71], [-7.99, 1.42, 13.71], [-7.99, 0.0, 15.7], [-5.99, 4.25, 15.7], [-5.99, 2.84, 17.7], [-7.99, 1.42, 17.7], [-7.99, 0.0, 19.7], [-5.99, 4.25, 19.7], [-5.99, 2.84, 21.7], [-7.99, 1.42, 21.7], [-7.99, 0.0, 23.7], [-5.99, 4.25, 23.7], [-5.98, 2.86, 25.74], [-7.98, 1.41, 25.76], [-7.96, 0.0, 27.84], [-5.89, 4.33, 27.73], [-5.77, 2.73, 29.53], [-7.9, 1.44, 29.8], [-4.0, 5.25, 8.17], [-2.0, 4.08, 7.48], [-2.0, 2.85, 9.61], [-4.0, 1.43, 9.73], [-3.99, 5.65, 11.73], [-2.0, 4.22, 11.68], [-2.0, 2.84, 13.71], [-4.0, 1.42, 13.71], [-4.0, 0.0, 15.7], [-2.0, 4.25, 15.7], [-2.0, 2.84, 17.7], [-4.0, 1.42, 17.7], [-4.0, 0.0, 19.7], [-2.0, 4.25, 19.7], [-2.0, 2.84, 21.7], [-4.0, 1.42, 21.7], [-4.0, 0.0, 23.7], [-2.0, 4.25, 23.7], [-2.04, 2.82, 25.64], [-4.0, 1.39, 25.74], [-3.86, 0.06, 27.85], [-1.93, 4.26, 27.59], [-1.58, 2.73, 29.4], [-3.62, 1.55, 29.76], [-0.0, 5.25, 8.17], [-17.98, 4.08, 7.48], [-17.98, 2.85, 9.61], [-0.0, 1.43, 9.73], [-19.98, 5.65, 11.73], [-17.98, 4.22, 11.68], [-17.98, 2.84, 13.71], [0.0, 1.42, 13.71], [0.0, 0.0, 15.7], [-17.98, 4.25, 15.7], [-17.98, 2.84, 17.7], [0.0, 1.42, 17.7], [0.0, 0.0, 19.7], [-17.98, 4.25, 19.7], [-17.98, 2.84, 21.7], [0.0, 1.42, 21.7], [0.0, 0.0, 23.7], [-17.98, 4.25, 23.7], [-17.97, 2.76, 25.58], [-0.02, 1.46, 25.62], [-0.03, 5.7, 27.55], [-18.05, 4.29, 27.46], [-18.19, 2.57, 29.05], [-19.82, 1.04, 29.75], [-1.44, 0.36, 42.93], [-2.0, 3.08, 42.59], [-1.42, 4.66, 41.62], [-1.49, 1.61, 41.47], [-0.34, 3.12, 40.74], [-0.3, 0.23, 40.56], [-2.85, 4.56, 40.41], [-2.93, 1.6, 40.27], [-18.9, 3.25, 39.29], [-3.86, 0.08, 39.16], [-19.83, 1.7, 38.3], [-19.95, 4.44, 38.13], [-2.44, 3.08, 38.06], [-2.34, 0.16, 37.88], [-1.35, 1.79, 36.99], [-1.45, 4.28, 36.82], [-0.43, 0.23, 35.89], [-0.34, 2.97, 35.73], [-2.85, 1.62, 35.69], [-2.96, 4.36, 35.51], [-18.91, 0.36, 34.5], [-3.92, 2.78, 34.51], [-19.82, 4.44, 33.43], [-20.02, 1.52, 33.28], [-2.62, 0.12, 33.24], [-2.53, 2.87, 33.08], [-1.41, 4.38, 32.47], [-1.64, 1.27, 31.9], [-1.05, 3.07, 31.12], [-1.94, 5.28, 30.96], [-6.43, 0.36, 42.93], [-7.0, 3.08, 42.59], [-6.42, 4.66, 41.62], [-6.49, 1.61, 41.47], [-5.34, 3.12, 40.74], [-5.3, 0.23, 40.56], [-7.85, 4.56, 40.41], [-7.93, 1.6, 40.27], [-3.91, 3.25, 39.29], [-8.85, 0.08, 39.16], [-4.84, 1.7, 38.3], [-4.97, 4.44, 38.13], [-7.43, 3.08, 38.06], [-7.34, 0.16, 37.88], [-6.35, 1.79, 36.99], [-6.44, 4.28, 36.82], [-5.46, 0.24, 35.95], [-5.34, 2.98, 35.8], [-7.82, 1.65, 35.69], [-7.94, 4.35, 35.54], [-3.97, 0.33, 34.67], [-8.87, 2.8, 34.51], [-4.96, 4.44, 33.67], [-5.07, 1.51, 33.46], [-7.56, 0.12, 33.37], [-7.53, 2.9, 33.04], [-6.33, 4.51, 32.42], [-6.54, 1.26, 32.15], [-5.76, 3.03, 31.26], [-5.55, 5.58, 31.08], [-11.43, 0.36, 42.93], [-11.99, 3.08, 42.59], [-11.41, 4.66, 41.62], [-11.48, 1.61, 41.47], [-10.33, 3.12, 40.74], [-10.29, 0.23, 40.56], [-12.84, 4.56, 40.41], [-12.92, 1.6, 40.27], [-8.91, 3.25, 39.29], [-13.85, 0.08, 39.16], [-9.84, 1.7, 38.3], [-9.96, 4.44, 38.13], [-12.43, 3.08, 38.06], [-12.33, 0.16, 37.88], [-11.34, 1.79, 36.99], [-11.44, 4.28, 36.82], [-10.45, 0.24, 35.99], [-10.32, 2.98, 35.81], [-12.79, 1.65, 35.67], [-12.91, 4.35, 35.53], [-8.95, 0.34, 34.7], [-13.83, 2.81, 34.49], [-9.95, 4.46, 33.75], [-10.03, 1.52, 33.52], [-12.52, 0.11, 33.32], [-12.47, 2.89, 33.0], [-11.22, 4.51, 32.4], [-11.41, 1.25, 32.16], [-10.42, 3.0, 31.37], [-10.26, 5.57, 31.22], [-16.42, 0.36, 42.93], [-16.99, 3.08, 42.59], [-16.41, 4.66, 41.62], [-16.48, 1.61, 41.47], [-15.33, 3.12, 40.74], [-15.29, 0.23, 40.56], [-17.84, 4.56, 40.41], [-17.92, 1.6, 40.27], [-13.9, 3.25, 39.29], [-18.84, 0.08, 39.16], [-14.83, 1.7, 38.3], [-14.96, 4.44, 38.13], [-17.42, 3.08, 38.06], [-17.33, 0.16, 37.88], [-16.34, 1.79, 36.99], [-16.43, 4.28, 36.82], [-15.42, 0.24, 35.99], [-15.28, 2.97, 35.82], [-17.79, 1.63, 35.59], [-17.89, 4.35, 35.42], [-13.9, 0.34, 34.68], [-18.84, 2.78, 34.36], [-14.93, 4.46, 33.8], [-15.01, 1.52, 33.53], [-17.47, 0.12, 33.15], [-17.38, 2.87, 32.87], [-16.07, 4.51, 32.34], [-16.24, 1.25, 32.09], [-15.16, 3.03, 31.33], [-14.91, 5.57, 31.35]], "largest_force_eV_per_A": 0.027}, "notes_on_the_results": {"warnings": ["The joined cell has rearranged, moving an atom of O in MoO₂ by 1.6 Å, and another search could end elsewhere."]}, "run_times": ["structure search with the learned potential PET-MAD and D3 (240 atoms): 600 s on 16 vCPUs (AMD EPYC).", "r²SCAN+rVV10 potentials and edges of a bulk crystal in our DFT code (4 atoms): 7 s on 16 vCPUs (Intel Xeon).", "HSE06 band edges of a bulk crystal in our DFT code (4 atoms): 9 s on 16 vCPUs (AMD EPYC).", "r²SCAN+rVV10 relaxation of a slab in our DFT code, 6 runs (120 to 240 atoms): 169 to 3,976 s each on 16 vCPUs (AMD EPYC).", "r²SCAN+rVV10 single point of a slab in our DFT code, 2 runs (240 atoms): 319 to 388 s each on 60 vCPUs (AMD EPYC).", "r²SCAN+rVV10 single point of a slab in our DFT code, 3 runs (120 atoms): 104 to 265 s each on 16 vCPUs (AMD EPYC)."]}